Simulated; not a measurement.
{"formula": "RbCmP4O12", "space_group": "C2/c", "property": "magnetic ground state among collinear orders", "method": {"name": "r²SCAN", "program": "dft", "known_error": "On compounds of Ce, Yb and the actinides in our tests, it told rightly whether a magnet has a net moment or is an antiferromagnet in 29 of 41, and gave moments to 30 of 43 that have no magnetic order."}, "notes": ["The moments are spins alone, and a site's is that within a sphere whose radius is about 0.4 of its atom's shortest bond.", "The values with spin–orbit coupling rest on a further run, with no atom moved and the spins started along c. All the others leave it out.", "Nearly all the compounds of Cm from which the hull is built are copies of like elements' compounds, so a missing competing phase is likelier than usual.", "The gap in r²SCAN is typically 20 to 30% too narrow, by our tests.", "With spin–orbit coupling a gap in r²SCAN is usually too narrow, so it needn't be nearer the real one than the gap without."], "caution": "Some of these results are doubtful; see the notes after them.", "values": {"magnetic_order": "ferromagnetic", "kind_of_order_is_decided_in_this_method": false, "net_moment_μB_per_formula_unit": 7.0, "magnetisation_T": 0.33, "site_moments_μB": {"Cm": 6.53}, "with_spin_orbit": {"sizes_of_spin_moments_μB": {"Cm": 6.35}, "net_spin_moment_μB_per_formula_unit": 6.84}, "without_it_on_the_same_k_points": {"sizes_of_spin_moments_μB": {"Cm": 6.53}, "net_spin_moment_μB_per_formula_unit": 7.0}, "list_of_orders": [{"order": "spins opposed in half of the Cm–Cm pairs at 6.17 Å and all at 6.29 Å", "energy_meV_per_magnetic_atom": -0.1}, {"order": "spins opposed in none of the Cm–Cm pairs at 6.17 Å and all at 6.29 Å", "energy_meV_per_magnetic_atom": -0.1}, {"order": "spins opposed in all of the Cm–Cm pairs at 6.17 Å and all at 6.29 Å", "energy_meV_per_magnetic_atom": -0.1}, {"order": "spins opposed in all of the Cm–Cm pairs at 6.17 Å and none at 6.29 Å", "energy_meV_per_magnetic_atom": 0.0}, {"order": "parallel spins", "energy_meV_per_magnetic_atom": 0}]}, "structure": {"cell": {"a": 7.89, "b": 12.768, "c": 10.649, "beta": 110.99}, "sites": [["Rb", "4e", 0, 0.1862, 0.25], ["Cm", "4e", 0, 0.8783, 0.25], ["P", "8f", 0.0391, 0.3334, 0.9924], ["P", "8f", 0.2169, 0.4771, 0.4405], ["O", "8f", 0.0624, 0.2519, 0.6063], ["O", "8f", 0.0679, 0.431, 0.9091], ["O", "8f", 0.0977, 0.3754, 0.4374], ["O", "8f", 0.1479, 0.0085, 0.4209], ["O", "8f", 0.2072, 0.3034, 0.1056], ["O", "8f", 0.2236, 0.0319, 0.6761]], "relaxed_in": "r²SCAN", "starting_structure": "a guess, made by putting other elements into another crystal's structure, with its cell estimated from like compounds, by learned potentials and a fit to DFT's volumes"}, "ground_state": {"method": "r²SCAN", "program": "dft", "energy_above_hull_meV_per_atom": 5}, "notes_on_the_results": {"notes": ["By their coarse meshes of k-points, the list's energies can be several meV off.", "The lowest orders that were compared lie within 1 meV per magnetic atom of each other, so in this method the crystal would order only below about 10 K, if at all, unless other pairs of spins couple more strongly.", "The crystal lies 5 meV per atom above another structure of this formula, one built by analogy with a form of RbNdP₄O₁₂, in space group P2_1/c.", "The magnetic order is undecided, since the lowest states are too close to rank with confidence. One of them has opposed spins and no net moment, and the values are for another.", "No state is clearly lower than this one, of those found from nine collinear starts. The list's distances and energies, per Cm, are from rougher runs with fewer k-points, on the structure relaxed from parallel spins. With the two compared states relaxed and with the full k-points, the lowest of them lies 0.1 meV per Cm below this state, which is too little to count. The gap depends on the order: in r²SCAN and on the same k-points, another state, with opposed spins and no net moment, has a gap that is 0.05 eV wider. The list leaves out further states, from 0.0 up."]}}